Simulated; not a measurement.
{"series": "Single impacts of Ar on a monolayer of MoS₂, along the normal, aimed at a point 0.1 Å from the middle of the widest gap between the top atoms", "what_changes": "the impact's energy", "about": "These values are gathered from the members' own records, and the series may have further members that aren't given here. A pair of members is compared in the methods that have both. The methods disagree on it if two put it in opposite orders, each by more than any stated margin, and it's otherwise too close to tell if one is within that margin. Signs are counted likewise. A percentage is null where the mean size is within the margin. Agreement between methods doesn't show that they're right.", "quantities": [{"quantity": "the share of its energy that the projectile takes away, in %", "methods_and_checks": ["Each value is from one trajectory of a neutral atom into a slab at rest, by Born–Oppenheimer dynamics in VASP in the functional that is named. It hasn't been checked against measurements. The periodic cells are small, which can change what leaves and the damage. Such cells were tested against much larger ones with Ar, on a learned potential. Where either cell lost an atom off its top, both lost as many in about 70%. The counts of broken bonds differed by 28% of their mean. Bonds are judged by distance."], "members": [{"member": "15 eV", "note": "In r²SCAN: The Ar is reflected, and keeps 5.66 eV (37.7% of its energy). Nothing else leaves within 182 fs. No bond is left broken or new.", "r²SCAN": 37.7}, {"member": "25 eV", "note": "In r²SCAN: The Ar is reflected, and keeps 5.10 eV (20.4% of its energy). Nothing else leaves within 600 fs. No bond is left broken or new.", "r²SCAN": 20.4}, {"member": "35 eV", "note": "In r²SCAN: The Ar goes right through the slab, and keeps 9.03 eV (25.8% of its energy). Nothing else leaves within 349 fs. No bond is left broken or new.", "r²SCAN": 25.8}, {"member": "50 eV", "note": "In r²SCAN: The Ar goes right through the slab, and keeps 13.32 eV (26.6% of its energy). Knocked off the top: S₂. Once relaxed, the slab's remaining atoms are within 0.3 Å of their places, and no bond between them is broken or new. Its own record lists a doubt.", "r²SCAN": 26.6}, {"member": "75 eV", "note": "In r²SCAN: The Ar goes right through the slab, and keeps 49.99 eV (66.7% of its energy). Nothing else leaves within 384 fs. No bond is left broken or new.", "r²SCAN": 66.7}]}, {"quantity": "the projectile's greatest depth beneath the host's highest atom, in Å", "methods_and_checks": ["Each value is from one trajectory of a neutral atom into a slab at rest, by Born–Oppenheimer dynamics in VASP in the functional that is named. It hasn't been checked against measurements."], "members": [{"member": "15 eV", "r²SCAN": -0.39}, {"member": "25 eV", "r²SCAN": 0.66}, {"member": "35 eV", "note": "It goes right through the slab."}, {"member": "50 eV", "note": "It goes right through the slab. Its own record lists a doubt."}, {"member": "75 eV", "note": "It goes right through the slab."}]}, {"quantity": "the greatest kinetic energy of any of the slab's atoms, in eV", "methods_and_checks": ["Each value is from one trajectory of a neutral atom into a slab at rest, by Born–Oppenheimer dynamics in VASP in the functional that is named. It hasn't been checked against measurements."], "members": [{"member": "15 eV", "r²SCAN": 1.33}, {"member": "25 eV", "r²SCAN": 1.72}, {"member": "35 eV", "r²SCAN": 2.13}, {"member": "50 eV", "note": "Its own record lists a doubt.", "r²SCAN": 3.96}, {"member": "75 eV", "r²SCAN": 2.51}]}, {"quantity": "the potential energy at the step with the greatest force on the projectile, in eV", "methods_and_checks": ["Single points in VASP on structures from one r²SCAN trajectory for each member, counted from the slab at rest and the projectile far away. All the methods share those structures, and what an impact leaves is partly chance, so their agreement doesn't make a jump between members a trend. No such energy has been checked against a measurement."], "members": [{"member": "15 eV", "r²SCAN": 8.49, "r²SCAN+rVV10": 8.3, "PBEsol": 7.56, "RPBE": 8.9}, {"member": "25 eV", "r²SCAN": 11.1, "r²SCAN+rVV10": 10.9, "PBEsol": 10.01, "RPBE": 11.46, "HSE06": 10.94}, {"member": "35 eV", "r²SCAN": 11.91, "r²SCAN+rVV10": 11.72, "PBEsol": 10.79, "RPBE": 12.24}, {"member": "50 eV", "note": "Its own record lists a doubt.", "r²SCAN": 12.55, "r²SCAN+rVV10": 12.36, "PBEsol": 11.4, "RPBE": 12.86}, {"member": "75 eV", "r²SCAN": 13.06, "r²SCAN+rVV10": 12.88, "PBEsol": 11.9, "RPBE": 13.35}], "agreement": {"margin": 0.2, "all methods": {"on_each_member's_sign": {"agree": 5, "disagree": 0}, "on_each_pair's_order": {"agree": 10, "disagree": 0}}, "r²SCAN+rVV10 against r²SCAN": {"on_each_member's_sign": {"agree": 5, "disagree": 0}, "on_each_pair's_order": {"agree": 10, "disagree": 0}, "mean_difference": -0.19, "mean_absolute_difference_as_percent_of_the_mean_size": 1.7, "mean_absolute_difference_in_changes_between_members_as_percent_of_their_mean_size": 0.4}, "PBEsol against r²SCAN": {"on_each_member's_sign": {"agree": 5, "disagree": 0}, "on_each_pair's_order": {"agree": 10, "disagree": 0}, "mean_difference": -1.09, "mean_absolute_difference_as_percent_of_the_mean_size": 9.5, "mean_absolute_difference_in_changes_between_members_as_percent_of_their_mean_size": 4.9}, "RPBE against r²SCAN": {"on_each_member's_sign": {"agree": 5, "disagree": 0}, "on_each_pair's_order": {"agree": 10, "disagree": 0}, "mean_difference": 0.34, "mean_absolute_difference_as_percent_of_the_mean_size": 3.0, "mean_absolute_difference_in_changes_between_members_as_percent_of_their_mean_size": 2.7}}}]}